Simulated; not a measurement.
{"material": "I4₁/a CaWO₄(001) on I4/mcm Ba₃SiO₅(001)", "family": "junctions of semiconductors and insulators", "design": {"substrate": "Ba3SiO5", "film": "CaWO4", "fit": 1}, "method": "One abrupt interface between two stoichiometric slabs in vacuum, at 0 K, with the film strained to the substrate. Indices are on the axes of each space group's standard setting. Each crystal was relaxed beforehand in r²SCAN+rVV10 in VASP. The learned potential PET-MAD ranked its faces and endings, and with D3 chose the arrangement, and but for magnetic metals and some other magnets set the film's thinning and inner displacements and each slab's far face, which DFT holds as they are. r²SCAN+rVV10 in our DFT code (PAW, 480 eV, dipole correction) relaxed up to 6 Å on each side of the interface, and the same atoms of each slab alone, for up to three pairs of endings. The values are those of the pair with the highest work of separation less the cost of its two cuts, which is the potential's less what the bare slabs gain in DFT. Band edges are those of the unstrained bulk crystals in HSE06, plus any spin–orbit shift from r²SCAN in VASP, lined up by the atoms' potentials in each slab's middle, and followed to the interface along any field there.", "check_against_measurements": {"summary": "The valence offsets were compared with published measurements on 103 pairs, whatever face was measured, and the conduction offsets on 40, many of them derived from measured gaps. They were 0.91 and 0.93 eV off (root mean square). Half of the valence offsets were within 0.38 eV, but 19 missed by over 1 eV, and the worst by 3.9 eV. Sorted afterwards, those with a face that is said to be made neutral by a partly filled plane, or with a warning of a field, did no better than predicting no change, and those with a gap of over 6 eV were about 1.2 eV off. The work and the dipole are unchecked. About a fifth of the library was added after this comparison: most of its magnets, ordered alloys and semimetals, every crystal of over 24 atoms, and those with Pr, Nd or a noble gas.", "properties": {"valence offset": {"bar": "missed, with a mean error in a change of 0.92 eV, against a bar of 0.35 and 1.76 for predicting no change", "least_change_taken_as_resolved": "0.95 eV"}, "conduction offset": {"bar": "missed, with a mean error in a change of 0.70 eV, against a bar of 0.35 and 1.42 for predicting no change", "least_change_taken_as_resolved": "0.95 eV"}}}, "known_limit": "Our DFT code often warns that a k-mesh, which is shifted off Γ, lacks the crystal's symmetry. For 107 bulk crystals with that warning, the HSE06 gaps were within 0.1 eV of VASP's. Its effect on the slabs is untested.", "warnings": ["Nothing tests how far the two crystals would react in time, or whether this interface could be grown. Other faces, endings or oxygen contents can give very different values."], "caution": "Some of these results are doubtful; see the notes after them.", "substrate": {"formula": "Ba3SiO5", "space_group": "I4/mcm", "lattice_lengths_A": [7.252, 7.252, 11.241], "face": "(001)", "cells_in_the_ending": 1, "outer_planes_before_relaxing": "Ba₂O, O₄ at 1.8 Å, Ba₂Si₂ at 2.8 Å (the cut goes through a plane of Ba₄O₂, and leaves it partly filled, with Ba₂O)", "on_the_relaxed_bare_face": "each element's outermost atom lies at a depth of 0.0 Å for O, 0.1 Å for Ba and 2.6 Å for Si", "hse06_gap_eV": 4.94, "r2scan_rvv10_gap_without_spin_orbit_coupling_eV": 3.93, "spin_orbit_coupling_included": true, "bare_ionisation_energy_eV": 2.91, "bare_electron_affinity_eV": -2.03}, "film": {"formula": "CaWO4", "space_group": "I4_1/a", "lattice_lengths_A": [5.222, 5.222, 11.258], "face": "(001)", "cells_in_the_ending": 1, "outer_planes_before_relaxing": "O₂, CaW at 1.0 Å, O₂ at 2.0 Å, O₂ at 2.8 Å", "on_the_relaxed_bare_face": "each element's outermost atom lies at a depth of 0.0 Å for O, 1.0 Å for Ca and 1.0 Å for W", "note": "The lattice lengths are the unstrained crystal's, and the bare levels the strained film's.", "hse06_gap_eV": 5.58, "r2scan_rvv10_gap_without_spin_orbit_coupling_eV": 4.54, "spin_orbit_coupling_included": true, "bare_ionisation_energy_eV": 8.63, "bare_electron_affinity_eV": 3.05}, "fit": "2 cells of CaWO₄(001) on 1 of Ba₃SiO₅(001), with [1-10] along [100], in 52.6 Å² and 156 atoms; the film is strained by −1.8% and −1.8% in the plane and +1.5% along its normal", "values": {"valence_offset_eV": -2.85, "conduction_offset_eV": -2.21, "work_of_separation_J_per_m2": 0.85, "shortest_distance_across_A": 1.87, "interface_dipole_eV": 2.86, "alignment": "staggered (type II), with the lower conduction edge in CaWO₄ and the higher valence edge in Ba₃SiO₅"}, "standard_errors": {}, "definitions": {"valence_offset_eV": "The film's valence edge less the substrate's.", "conduction_offset_eV": "The film's conduction edge less the substrate's.", "work_of_separation_J_per_m2": "The energy to part the interface into two relaxed slabs, with the film still strained.", "shortest_distance_across_A": "The shortest distance between an atom of the substrate and one of the film.", "interface_dipole_eV": "How far joining raises the film's levels against the substrate's, from where a common vacuum level puts them."}, "search": ["the learned potential PET-MAD, with D3's dispersion, relaxed 32 placings, and has a work of separation of 0.90 J/m² for this one", "Ba₃SiO₅ ends, before relaxing and in one cell of its face, in Ba₂O, O₄ at 1.8 Å, Ba₂Si₂ at 2.8 Å (the cut goes through a plane of Ba₄O₂, and leaves it partly filled, with Ba₂O)", "CaWO₄ ends, before relaxing and in one cell of its face, in O₂, CaW at 1.0 Å, O₂ at 2.0 Å, O₂ at 2.8 Å"], "other_endings": [], "bonding": "shortest distance across 1.87 Å (W–O, the film's atom first); contacts within 1.17 times their covalent radii and 0.7 Å of both atoms' shortest: W–O 1.9 per nm² at 1.87 Å, O–Ba 5.7 per nm² at 2.56–3.02 Å", "structure": {"cell_A": [[7.252, 0.0, 0.0], [0.0, 7.252, 0.0], [0.0, 0.0, 57.6]], "symbols": "Ba Ba O O O O O Ba Ba Si Si O O O O Ba Ba Ba Ba O O O O O O Ba Ba Si Si O O O O Ba Ba Ba Ba O O O O O O Ba Ba Si Si O O O O Ba Ba Ba Ba O O O O O O Ba Ba Si Si O O O O Ba Ba O O O Ca W O O O O Ca W O O O O Ca W O O O O Ca W O O O O Ca W O O O O Ca W O O O O Ca W O O O O Ca W O O O O Ca W O O O O Ca W O O O O Ca W O O O O Ca W O O O O Ca W O O O O Ca W O O", "substrate_atoms": 72, "positions_from_the_learned_potential_A": [[6.09, 1.93, 7.11], [1.16, 5.32, 7.11], [7.24, 7.24, 7.05], [4.51, 1.06, 8.81], [6.27, 4.45, 8.71], [2.74, 6.19, 8.8], [0.99, 2.77, 8.72], [0.0, 0.0, 9.83], [3.63, 3.63, 9.78], [0.0, 3.62, 9.71], [3.63, 7.25, 9.68], [6.38, 2.66, 10.72], [4.6, 6.38, 10.71], [0.88, 4.6, 10.7], [2.65, 0.86, 10.72], [2.31, 5.93, 12.52], [4.94, 1.32, 12.52], [1.32, 2.31, 12.52], [5.93, 4.94, 12.52], [3.63, 3.63, 12.52], [0.0, 0.0, 12.52], [0.93, 4.55, 14.35], [2.7, 0.93, 14.35], [6.32, 2.7, 14.35], [4.55, 6.32, 14.35], [3.63, 3.63, 15.33], [0.0, 0.0, 15.33], [3.63, 0.0, 15.33], [0.0, 3.63, 15.33], [2.7, 6.32, 16.31], [0.93, 2.7, 16.31], [4.55, 0.93, 16.31], [6.32, 4.55, 16.31], [5.93, 2.31, 18.14], [1.32, 4.94, 18.14], [4.94, 5.93, 18.14], [2.31, 1.32, 18.14], [0.0, 0.0, 18.14], [3.63, 3.63, 18.14], [4.55, 0.93, 19.97], [6.32, 4.55, 19.97], [2.7, 6.32, 19.97], [0.93, 2.7, 19.97], [0.0, 0.0, 20.95], [3.63, 3.63, 20.95], [0.0, 3.63, 20.95], [3.63, 0.0, 20.95], [6.32, 2.7, 21.93], [4.55, 6.32, 21.93], [0.93, 4.55, 21.93], [2.7, 0.93, 21.93], [2.32, 5.92, 23.77], [4.93, 1.34, 23.78], [1.33, 2.34, 23.8], [5.93, 4.91, 23.79], [3.62, 3.62, 23.69], [7.25, 0.01, 23.82], [0.97, 4.51, 25.57], [2.77, 0.98, 25.58], [6.29, 2.75, 25.56], [4.46, 6.25, 25.52], [3.62, 3.64, 26.64], [7.25, 0.02, 26.43], [3.65, 7.24, 26.55], [7.25, 3.63, 26.6], [2.67, 6.41, 27.57], [0.91, 2.59, 27.46], [4.69, 0.8, 27.51], [6.31, 4.68, 27.44], [5.07, 5.94, 29.23], [2.21, 1.3, 29.21], [3.61, 3.61, 29.53], [2.37, 7.09, 50.55], [5.26, 0.25, 50.55], [0.19, 0.05, 49.55], [0.19, 3.67, 49.56], [0.47, 2.14, 48.65], [7.16, 5.21, 48.65], [1.73, 6.96, 47.71], [5.91, 0.38, 47.71], [5.63, 5.48, 46.76], [2.01, 5.48, 46.74], [7.09, 2.17, 45.76], [0.55, 5.18, 45.76], [6.0, 7.01, 44.87], [1.64, 0.34, 44.87], [0.2, 3.67, 43.87], [0.2, 0.04, 43.87], [0.49, 5.85, 42.87], [7.16, 1.49, 42.86], [5.34, 6.93, 42.02], [2.3, 0.41, 42.01], [2.01, 5.48, 41.01], [5.63, 5.48, 41.02], [7.08, 5.78, 40.02], [0.56, 1.57, 40.01], [2.38, 7.01, 39.16], [5.27, 0.34, 39.15], [0.2, 0.04, 38.16], [0.2, 3.67, 38.16], [0.49, 2.22, 37.16], [7.16, 5.12, 37.15], [1.68, 6.93, 36.24], [5.98, 0.4, 36.25], [5.67, 5.53, 35.33], [2.01, 5.45, 35.28], [7.04, 2.23, 34.27], [0.57, 5.08, 34.28], [5.96, 7.02, 33.38], [1.65, 0.25, 33.43], [0.22, 3.66, 32.37], [0.19, 0.02, 32.41], [0.31, 5.87, 31.33], [0.12, 1.42, 31.32], [6.0, 3.46, 50.55], [1.63, 3.87, 50.55], [3.82, 3.67, 49.55], [3.82, 0.05, 49.56], [4.1, 5.77, 48.65], [3.54, 1.58, 48.65], [5.35, 3.33, 47.71], [2.29, 4.01, 47.71], [2.01, 1.86, 46.76], [5.63, 1.86, 46.74], [3.47, 5.8, 45.76], [4.18, 1.55, 45.76], [2.38, 3.39, 44.87], [5.27, 3.97, 44.87], [3.82, 0.04, 43.87], [3.82, 3.67, 43.87], [4.11, 2.22, 42.87], [3.53, 5.12, 42.86], [1.72, 3.31, 42.02], [5.93, 4.03, 42.01], [5.64, 1.86, 41.01], [2.01, 1.86, 41.02], [3.46, 2.15, 40.02], [4.19, 5.2, 40.01], [6.0, 3.39, 39.16], [1.64, 3.97, 39.15], [3.82, 3.67, 38.16], [3.82, 0.04, 38.16], [4.11, 5.85, 37.16], [3.53, 1.49, 37.15], [5.31, 3.37, 36.21], [2.32, 3.98, 36.23], [1.97, 1.82, 35.28], [5.62, 1.87, 35.29], [3.52, 5.68, 34.38], [4.13, 1.6, 34.37], [2.37, 3.42, 32.56], [5.33, 3.64, 32.24], [3.8, 7.24, 32.63], [3.75, 3.56, 31.4], [3.77, 1.64, 31.17], [3.68, 5.48, 31.29]], "relaxed_positions_A": [[6.09, 1.93, 7.11], [1.16, 5.32, 7.11], [7.24, 7.24, 7.05], [4.51, 1.06, 8.81], [6.27, 4.45, 8.71], [2.74, 6.19, 8.8], [0.99, 2.77, 8.72], [0.0, 0.0, 9.83], [3.63, 3.63, 9.78], [0.0, 3.62, 9.71], [3.63, 7.25, 9.68], [6.38, 2.66, 10.72], [4.6, 6.38, 10.71], [0.88, 4.6, 10.7], [2.65, 0.86, 10.72], [2.31, 5.93, 12.52], [4.94, 1.32, 12.52], [1.32, 2.31, 12.52], [5.93, 4.94, 12.52], [3.63, 3.63, 12.52], [0.0, 0.0, 12.52], [0.93, 4.55, 14.35], [2.7, 0.93, 14.35], [6.32, 2.7, 14.35], [4.55, 6.32, 14.35], [3.63, 3.63, 15.33], [0.0, 0.0, 15.33], [3.63, 0.0, 15.33], [0.0, 3.63, 15.33], [2.7, 6.32, 16.31], [0.93, 2.7, 16.31], [4.55, 0.93, 16.31], [6.32, 4.55, 16.31], [5.93, 2.31, 18.14], [1.32, 4.94, 18.14], [4.94, 5.93, 18.14], [2.31, 1.32, 18.14], [0.0, 0.0, 18.14], [3.63, 3.63, 18.14], [4.55, 0.93, 19.97], [6.32, 4.55, 19.97], [2.7, 6.32, 19.97], [0.93, 2.7, 19.97], [0.0, 0.0, 20.95], [3.63, 3.63, 20.95], [0.0, 3.63, 20.95], [3.63, 0.0, 20.95], [6.32, 2.7, 21.93], [4.55, 6.32, 21.93], [0.93, 4.55, 21.93], [2.7, 0.93, 21.93], [2.32, 5.93, 23.76], [4.92, 1.33, 23.77], [1.31, 2.34, 23.79], [5.94, 4.91, 23.78], [3.62, 3.62, 23.78], [7.25, 0.0, 23.85], [0.94, 4.53, 25.58], [2.75, 0.97, 25.59], [6.29, 2.74, 25.57], [4.5, 6.28, 25.54], [3.61, 3.63, 26.56], [7.24, -0.0, 26.43], [3.64, 7.24, 26.56], [7.24, 3.63, 26.6], [2.69, 6.37, 27.57], [0.93, 2.6, 27.46], [4.63, 0.82, 27.55], [6.3, 4.65, 27.47], [4.96, 5.88, 29.19], [2.26, 1.34, 29.16], [3.58, 3.61, 29.62], [2.4, 7.11, 50.47], [5.29, 0.27, 50.47], [0.22, 0.07, 49.46], [0.22, 3.7, 49.48], [0.5, 2.16, 48.56], [7.19, 5.23, 48.56], [1.75, 6.98, 47.62], [5.94, 0.41, 47.63], [5.66, 5.51, 46.68], [2.03, 5.51, 46.66], [7.12, 2.2, 45.68], [0.57, 5.2, 45.68], [6.03, 7.03, 44.79], [1.67, 0.37, 44.78], [0.22, 3.69, 43.79], [0.22, 0.07, 43.78], [0.51, 5.87, 42.78], [7.19, 1.52, 42.78], [5.37, 6.96, 41.94], [2.33, 0.43, 41.93], [2.04, 5.51, 40.93], [5.66, 5.51, 40.93], [7.11, 5.8, 39.93], [0.59, 1.6, 39.93], [2.4, 7.03, 39.08], [5.29, 0.37, 39.07], [0.22, 0.07, 38.08], [0.22, 3.69, 38.07], [0.51, 2.25, 37.07], [7.19, 5.14, 37.07], [1.72, 6.97, 36.2], [5.99, 0.41, 36.22], [5.69, 5.53, 35.25], [2.02, 5.49, 35.23], [7.08, 2.23, 34.21], [0.58, 5.1, 34.22], [5.98, 7.05, 33.39], [1.69, 0.22, 33.44], [0.25, 3.67, 32.29], [0.22, 0.02, 32.41], [0.31, 5.88, 31.33], [0.17, 1.43, 31.33], [6.02, 3.49, 50.47], [1.66, 3.9, 50.47], [3.84, 3.7, 49.46], [3.84, 0.07, 49.48], [4.13, 5.79, 48.56], [3.56, 1.6, 48.56], [5.38, 3.36, 47.62], [2.31, 4.03, 47.63], [2.03, 1.88, 46.68], [5.66, 1.88, 46.66], [3.49, 5.82, 45.68], [4.2, 1.57, 45.68], [2.4, 3.41, 44.79], [5.29, 3.99, 44.78], [3.85, 0.07, 43.79], [3.85, 3.69, 43.78], [4.14, 2.25, 42.78], [3.56, 5.14, 42.78], [1.74, 3.33, 41.94], [5.95, 4.06, 41.93], [5.66, 1.88, 40.93], [2.03, 1.88, 40.93], [3.48, 2.18, 39.93], [4.22, 5.22, 39.93], [6.03, 3.41, 39.08], [1.67, 3.99, 39.07], [3.85, 3.69, 38.08], [3.85, 0.07, 38.07], [4.14, 5.87, 37.07], [3.56, 1.52, 37.07], [5.35, 3.37, 36.18], [2.31, 4.02, 36.2], [2.01, 1.89, 35.16], [5.66, 1.88, 35.25], [3.55, 5.67, 34.35], [4.17, 1.62, 34.33], [2.38, 3.36, 32.68], [5.33, 3.65, 32.3], [3.82, 7.24, 32.62], [3.74, 3.54, 31.48], [3.77, 1.64, 31.21], [3.63, 5.45, 31.36]], "largest_force_eV_per_A": 0.019}, "notes_on_the_results": {"warnings": ["Alone, the slab of Ba₃SiO₅ has states deep in its gap, as a face that isn't fully reconstructed does. Its bare levels, the dipole and the work may therefore be far from a real surface's, and so may the line-up where the crystals hardly bond."]}, "run_times": ["structure search with the learned potential PET-MAD and D3 (156 atoms): 509 s on 16 vCPUs (AMD EPYC).", "r²SCAN+rVV10 potentials and edges of a bulk crystal in our DFT code, 2 runs (12 to 18 atoms): 8 to 9 s each on 16 vCPUs (AMD EPYC, Intel Xeon).", "HSE06 band edges of a bulk crystal in our DFT code, 2 runs (12 to 18 atoms): 14 to 22 s each on 16 vCPUs (AMD EPYC, Intel Xeon).", "r²SCAN+rVV10 relaxation of a slab in our DFT code, 3 runs (72 to 156 atoms): 48 to 372 s each on 16 vCPUs (AMD EPYC, Intel Xeon).", "r²SCAN+rVV10 single point of a slab in our DFT code, 3 runs (72 to 156 atoms): 58 to 287 s each on 16 vCPUs (AMD EPYC, Intel Xeon)."]}